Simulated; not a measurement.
{"material": "Fm-3m YP(100) on I-42m Cu₂WS₄(001)", "family": "metals on semiconductors and insulators", "design": {"substrate": "Cu2WS4", "film": "YP", "fit": 1}, "method": "One abrupt interface between two stoichiometric slabs in vacuum, at 0 K, with the film strained to the substrate. Indices are on the axes of each space group's standard setting. Each crystal was relaxed beforehand in r²SCAN+rVV10 in VASP. The learned potential PET-MAD ranked its faces and endings, and with D3 chose the arrangement, and but for magnetic metals and some other magnets set the film's thinning and inner displacements and each slab's far face, which DFT holds as they are. r²SCAN+rVV10 in our DFT code (PAW, 480 eV, dipole correction) relaxed up to 6 Å on each side of the interface, and the same atoms of each slab alone, for up to three pairs of endings. The values are those of the pair with the highest work of separation less the cost of its two cuts, which is the potential's less what the bare slabs gain in DFT. Band edges are those of the unstrained bulk crystals in HSE06, plus any spin–orbit shift from r²SCAN in VASP, lined up by the atoms' potentials in each slab's middle, and followed to the interface along any field there.", "check_against_measurements": {"summary": "The barriers were compared with published measurements on 249 pairs, whatever face was measured and with a pair's two barriers related by its measured gap, and were 0.45 eV off for electrons and 0.53 for holes (root mean square), with the largest misses on wide gaps. Their differences between two substrates under one metal beat predicting none, though for electrons only narrowly without the gaps of over 5 eV, but those between two metals on one substrate didn't: they were 0.44 eV off against 0.38, though 70% of those measured at 0.2 eV or more had the right sign. The works were compared with those of 62 pairs, mostly from liquid drops on ceramics or glass and then raised by 28% (the median by which the solid metals' calculated surface energies exceed their liquids' measured surface tensions), and were 0.76 J/m² too high on average, most of all on nitrides, SiC and diamond, and their differences were worse than predicting none (1.04 against 0.54 J/m²). The dipole is unchecked. Where two metals' barriers were calculated to differ by 0.65 eV or more, the measured difference was typically a third of that, so a ranking of metals is the calculation's, and may not hold in real contacts. The 25 electron barriers that were calculated at 0.6 eV or less, with 1.5 eV or more for holes, were 0.5 eV too low on average. About a fifth of the library was added after this comparison: most of its magnets, ordered alloys and semimetals, every crystal of over 24 atoms, and those with Pr, Nd or a noble gas. Eleven electron barriers with those metals, seven of them Cr's, were then 0.77 eV off, or 0.43 without Cr on BN, which was 2.2 eV too low. Three more were stopped unfinished.", "properties": {"electron barrier": {"bar": "missed, with an error in a change of substrate of 0.63 eV, against a bar of 0.40 and 1.31 for predicting no change", "least_change_taken_as_resolved": "0.65 eV"}, "hole barrier": {"bar": "missed, with an error in a change of substrate of 0.80 eV, against a bar of 0.40 and 1.71 for predicting no change", "least_change_taken_as_resolved": "0.8 eV"}}, "failed": {"a barrier's change between two metals on one substrate": "an error of 0.44 eV, against a bar of 0.40 and 0.38 for predicting no change", "work of separation": "an error in a change of 1.04 J/m², against a bar of 0.45 and 0.54 for predicting no change"}}, "known_limit": "Against measurements of liquid metals on crystals with a gap, this method's works of separation did worse than predicting no change. They are those of ideal, clean faces, and can be many times the measured ones, above all on diamond, SiC and nitrides. Our DFT code often warns that a k-mesh, which is shifted off Γ, lacks the crystal's symmetry. For 107 bulk crystals with that warning, the HSE06 gaps were within 0.1 eV of VASP's. Its effect on the slabs is untested.", "warnings": ["Nothing tests how far the two crystals would react in time, or whether this interface could be grown. Other faces, endings or oxygen contents can give very different values."], "caution": "Some of these results are doubtful; see the notes after them.", "substrate": {"formula": "Cu2WS4", "space_group": "I-42m", "lattice_lengths_A": [5.397, 5.397, 10.104], "face": "(001)", "cells_in_the_ending": 1, "outer_planes_before_relaxing": "S₂, Cu₂W at 1.3 Å, S₂ at 2.6 Å", "on_the_relaxed_bare_face": "each element's outermost atom lies at a depth of 0.0 Å for S, 1.3 Å for W and 1.3 Å for Cu", "hse06_gap_eV": 2.3, "r2scan_rvv10_gap_without_spin_orbit_coupling_eV": 1.61, "spin_orbit_coupling_included": true, "bare_ionisation_energy_eV": 6.33, "bare_electron_affinity_eV": 4.02}, "film": {"formula": "YP", "space_group": "Fm-3m", "lattice_lengths_A": [5.67, 5.67, 5.67], "face": "(100)", "cells_in_the_ending": 1, "outer_planes_before_relaxing": "YP, YP at 2.8 Å", "on_the_relaxed_bare_face": "each element's outermost atom lies at a depth of 0.0 Å for P and 0.1 Å for Y", "note": "The lattice lengths are the unstrained crystal's, and the bare levels the strained film's.", "bare_work_function_eV": 4.05}, "fit": "2 cells of YP(100) on 1 of Cu₂WS₄(001), with [010] along [100], in 29.1 Å² and 48 atoms; the film is strained by −4.8% and −4.8% in the plane and +0.5% along its normal", "values": {"electron_barrier_eV": 0.26, "hole_barrier_eV": 2.04, "work_of_separation_J_per_m2": 0.56, "shortest_distance_across_A": 3.0, "interface_dipole_eV": -0.23}, "standard_errors": {"electron_barrier_eV": 0.2, "hole_barrier_eV": 0.2, "interface_dipole_eV": 0.2}, "definitions": {"electron_barrier_eV": "The substrate's conduction edge less the Fermi level.", "hole_barrier_eV": "The Fermi level less the substrate's valence edge.", "work_of_separation_J_per_m2": "The energy to part the interface into two relaxed slabs, with the film still strained.", "shortest_distance_across_A": "The shortest distance between an atom of the substrate and one of the film.", "interface_dipole_eV": "How far joining raises the film's levels against the substrate's, from where a common vacuum level puts them.", "standard_errors": "Rough allowances for tied endings, a field in a slab, charge in r²SCAN's bands or a semimetal's gap on the k-mesh. They aren't statistical, and leave out the method's own error."}, "search": ["the learned potential PET-MAD, with D3's dispersion, relaxed 32 placings, and has a work of separation of 0.83 J/m² for this one", "Cu₂WS₄ ends, before relaxing and in one cell of its face, in S₂, Cu₂W at 1.3 Å, S₂ at 2.6 Å", "YP ends, before relaxing and in one cell of its face, in YP, YP at 2.8 Å"], "other_endings": [], "bonding": "shortest distance across 3.00 Å (Y–S, the film's atom first); contacts within 1.17 times their covalent radii and 0.7 Å of both atoms' shortest: Y–S 6.9 per nm² at 3.00 Å", "structure": {"cell_A": [[5.397, 0.0, 0.0], [0.0, 5.397, 0.0], [0.0, 0.0, 46.08]], "symbols": "S S Cu Cu W S S S S Cu Cu W S S S S Cu Cu W S S S S Cu Cu W S S Y P Y P Y P Y P Y P Y P Y P Y P Y P Y P", "substrate_atoms": 28, "positions_from_the_learned_potential_A": [[3.99, 3.99, 6.94], [1.41, 1.41, 6.94], [0.0, 2.69, 8.24], [2.7, 0.0, 8.24], [2.7, 2.7, 8.23], [1.41, 3.98, 9.53], [3.98, 1.41, 9.53], [1.29, 1.29, 12.06], [4.11, 4.11, 12.06], [2.7, 0.0, 13.35], [0.0, 2.7, 13.35], [0.0, 0.0, 13.35], [4.11, 1.29, 14.64], [1.29, 4.11, 14.64], [3.99, 3.99, 17.11], [1.41, 1.41, 17.11], [0.0, 2.7, 18.4], [2.7, 0.0, 18.4], [2.7, 2.7, 18.4], [1.41, 3.99, 19.69], [3.99, 1.41, 19.69], [1.28, 1.28, 22.17], [4.12, 4.13, 22.17], [2.7, 0.01, 23.44], [0.0, 2.71, 23.43], [0.0, 0.01, 23.47], [4.08, 1.33, 24.74], [1.32, 4.08, 24.74], [4.03, 1.36, 39.0], [4.03, 4.06, 39.14], [4.03, 4.06, 36.24], [4.03, 1.37, 36.22], [4.03, 1.36, 33.38], [4.03, 4.06, 33.38], [4.03, 4.06, 30.5], [4.03, 1.36, 30.54], [4.03, 1.36, 27.63], [4.03, 4.06, 27.72], [1.33, 4.06, 39.0], [1.33, 1.37, 39.14], [1.33, 1.36, 36.24], [1.33, 4.06, 36.22], [1.33, 4.06, 33.38], [1.33, 1.36, 33.38], [1.33, 1.36, 30.5], [1.33, 4.06, 30.54], [1.33, 4.06, 27.63], [1.33, 1.37, 27.72]], "relaxed_positions_A": [[3.99, 3.99, 6.94], [1.41, 1.41, 6.94], [0.0, 2.69, 8.24], [2.7, 0.0, 8.24], [2.7, 2.7, 8.23], [1.41, 3.98, 9.53], [3.98, 1.41, 9.53], [1.29, 1.29, 12.06], [4.11, 4.11, 12.06], [2.7, 0.0, 13.35], [0.0, 2.7, 13.35], [0.0, 0.0, 13.35], [4.11, 1.29, 14.64], [1.29, 4.11, 14.64], [3.99, 3.99, 17.11], [1.41, 1.41, 17.11], [0.0, 2.7, 18.4], [2.7, 0.0, 18.4], [2.7, 2.7, 18.4], [1.41, 3.99, 19.69], [3.99, 1.41, 19.69], [1.29, 1.29, 22.16], [4.11, 4.11, 22.16], [2.7, 0.0, 23.44], [-0.0, 2.7, 23.44], [-0.0, 0.0, 23.44], [4.09, 1.31, 24.73], [1.3, 4.1, 24.73], [4.03, 1.36, 39.04], [4.03, 4.06, 39.18], [4.03, 4.06, 36.28], [4.03, 1.37, 36.26], [4.03, 1.36, 33.42], [4.03, 4.06, 33.42], [4.03, 4.06, 30.53], [4.03, 1.36, 30.55], [4.03, 1.36, 27.72], [4.03, 4.06, 27.63], [1.33, 4.06, 39.04], [1.33, 1.37, 39.18], [1.33, 1.36, 36.28], [1.33, 4.06, 36.26], [1.33, 4.06, 33.42], [1.33, 1.36, 33.42], [1.33, 1.36, 30.53], [1.33, 4.06, 30.55], [1.33, 4.06, 27.72], [1.33, 1.36, 27.63]], "largest_force_eV_per_A": 0.02}, "notes_on_the_results": {"warnings": ["The Fermi level has reached r²SCAN's own conduction band, whose carriers hold it back, so the barriers are less sure. The edges are read just behind the relaxed atoms.", "YP has few states at its Fermi level, which its faces, strain or doping can therefore move, and it's calculated without spin–orbit coupling."]}, "run_times": ["structure search with the learned potential PET-MAD and D3 (48 atoms): 66 s on 16 vCPUs (AMD EPYC).", "r²SCAN+rVV10 potentials and edges of a bulk crystal in our DFT code (7 atoms): 9 s on 16 vCPUs (AMD EPYC).", "HSE06 band edges of a bulk crystal in our DFT code (7 atoms): 12 s on 16 vCPUs (AMD EPYC).", "r²SCAN+rVV10 relaxation of a slab in our DFT code, 3 runs (20 to 48 atoms): 32 to 125 s each on 16 vCPUs (Intel Xeon).", "r²SCAN+rVV10 single point of a slab in our DFT code, 3 runs (20 to 48 atoms): 52 to 408 s each on 16 vCPUs (Intel Xeon)."]}